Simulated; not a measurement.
{"property": "local vibrational modes of a defect", "host": "4H-SiC", "formula": "SiC", "defect": "P on a site of Si paired with Ti on a site of Si", "symbol": "P_Si–Ti_Si", "charge": "0", "space_group_of_the_host": "P6_3mc", "series": ["Local modes of P on a site of Si paired with another defect, in 4H-SiC", "Local modes of P_Si–Ti_Si in 4H-SiC, by charge", "Local modes of P_Si–Ti_Si(0) across hosts"], "method": "Every value is calculated by DFT, and not measured, in the plane-wave PAW program VASP 6.6.1, and is in the meta-GGA r²SCAN unless it's under another method's name. The cell has 96 sites, on the lattice of r²SCAN in our DFT code, with one mean-value k-point, a cutoff of 500 eV and the PAW files C_GW_new, P_GW, Si and Ti_sv_GW. Each run began with a rough one in PBEsol. The form and spin that it starts from were the lowest at this charge in HSE06, in a search of many sites, shapes and spins in our DFT code, on an earlier build, in which this charge is stable for some Fermi levels. That leaves out states whose carrier spreads into the host's bands. Such a search misses a lower form in about 4% of cases. r²SCAN relaxed that start, and moved the light atom (P#1) by ±0.02 Å along three axes. The other force constants began as the perfect supercell's in r²SCAN, with guessed springs for new bonds. Those that a local mode needs were then calculated, by further moves along it, until at least 95% of it lay along calculated moves. That analysis is by our own code. To compare methods, the screened hybrid HSE06 and the GGAs PBEsol and RPBE were each set to relax the defect in that cell, and to move it there along the highest of those modes, up to three (only the highest of a degenerate set), allowing for a small change in their shape. All keep that one lattice. Each method's own would change its values. There is no dispersion term, spin–orbit coupling, temperature or zero-point expansion of the lattice.", "lab_check": "For modes of heavier atoms, r²SCAN passed a check against 45 measured lines in semiconductors, with none in an oxide. It found no mode for one. Its harmonic values of the rest were 2.0% off on average and 9% at worst, and its changes between defects in one host were 8% off, with the right sign in 269 of the 270 that were over 3%. HSE06 was about 2% off, and PBEsol and RPBE 3 to 4% too low. Over both H and heavier atoms, 45 isotope shifts were 4.6% off. Most of the measured lines were read in abstracts, reviews and tables, and no mode in a gap of the host's bands was among them.", "known_error": "In 95 defects in oxides, nitrides and other crystals with wide gaps, a cell of about twice this size changed local modes by 0.5% on average and 2.6% at most, but for one that relaxed otherwise. A 2×2×2 k-mesh changed those of about 120 defects by 0.2% on average and 3% at most. Harder PAW files at 950 eV changed 115 defects' modes by 0.5% on average and 7% at most. Moving every atom changed three defects' by at most 0.2%. A mode near a band's edge can count as local in one cell and not in another, and one can be missed if it's weakly localised, above all in a gap, or if it lies mostly on a displaced neighbour. Under 1,000 cm⁻¹ HSE06's values, which come from its forces, are now and then rough. ", "definitions": "A local mode here lies outside the perfect crystal's phonon bands (over 1% above their top, or in a gap and 2.5% clear of them), and has at least 30% of its kinetic energy on the light atoms and their neighbours. The defect's other atoms may have modes of their own, which are given apart, and only where they were calculated and lie over 2% above the bands. The point group is that of the atoms within about 3 Å of the defect, to 0.05 Å. Modes that it makes degenerate are given as one, at their mean, since the cell's shape and its k-points can split them, and can lower the point group too. Wavenumbers are harmonic unless they're called anharmonic, and are for each element's commonest isotope. Whether a mode shows in infrared absorption or Raman scattering isn't calculated. A light atom's force constants and own wavenumbers are with every other atom held, along its three principal axes, and aren't lines of a spectrum. Its quartiles are those of the wavenumbers among which its kinetic energy along that axis is shared once all atoms move. Inside the host's bands these are rough, since they rest mostly on the perfect crystal's force constants, and are no sharp lines. A small v is a vacancy.", "structure_in_r²SCAN": {"shape": "One P lies on a 4-fold site of Si, with 4 C at 1.76 to 1.84 Å. One Ti lies on a 4-fold site of Si, with 4 C at 2.02 to 2.08 Å. Those two atoms are 3.14 Å apart.", "point_group": "C1", "atoms_Å": {"P#1": "0.000 0.000 0.000", "C#2": "0.102 -1.635 -0.640", "C#3": "1.480 0.877 -0.590", "C#4": "-1.517 0.838 -0.598", "C#5": "-0.029 -0.019 1.838", "Ti#6": "-1.584 -2.713 -0.084"}, "largest_force_left_eV/Å": 0.004}, "electrons_in_r²SCAN": {"net_spin_μB": 1, "moments_in_the_atoms'_spheres_μB": {"Ti#6": 0.6}, "least_gap_within_one_spin_at_the_k_point_eV": 0.45, "energies_of_other_net_spins_above_it_unrelaxed_eV": {"3 μB": 2.87}}, "top_of_the_host's_phonon_bands_in_r²SCAN": "956 cm⁻¹, from the force constants of a perfect cell of 160 sites. Those lack the long-range field of the longest longitudinal optical waves, which may lie higher, or in a gap. Without that field a gap among the optical bands can also close, and a mode in it then isn't listed.", "local_modes": [{"r²SCAN_wavenumber_cm⁻¹": 672, "degeneracy": 1, "lies": "in the gap between the host's phonon bands, from 627 to 740 cm⁻¹", "motion": "It's mostly a motion of other atoms, with under a tenth of its kinetic energy on P#1.", "shares_of_its_kinetic_energy": {"C#2": 0.63, "Ti#6": 0.05, "C#3": 0.03}, "moves_for_a_longest_of_1": {"P#1": "0.06 0.04 -0.03", "C#2": "-0.79 -0.44 0.43", "C#3": "0.04 -0.19 -0.08", "C#4": "0.09 0.09 -0.03", "C#5": "0.04 0.13 0.02", "Ti#6": "0.13 0.06 -0.01"}, "changes_of_bonds_with_those_moves": {"P#1–C#2": 0.23, "P#1–C#3": -0.11}, "isotopes_in_r²SCAN": [{"change": "¹³C in place of ¹²C at C#2", "wavenumber_cm⁻¹": 655, "shift_cm⁻¹": -17.2}], "by_method_cm⁻¹": {"r²SCAN": 672, "HSE06": 673, "PBEsol": 664, "RPBE": 667}, "methods'_range_as_%_of_their_mean": 1.3}], "light_atoms_in_r²SCAN": [{"atom": "P#1", "neighbours_Å": {"C#2": 1.758, "C#3": 1.819, "C#4": 1.833, "C#5": 1.838}, "principal_axes": [{"axis": "-0.12 0.90 0.43", "force_constant_eV/Å²": 32.8, "own_wavenumber_cm⁻¹": 536, "quartiles_cm⁻¹": [340, 440, 580]}, {"axis": "0.97 0.02 0.23", "force_constant_eV/Å²": 28.9, "own_wavenumber_cm⁻¹": 503, "quartiles_cm⁻¹": [340, 430, 580]}, {"axis": "-0.20 -0.44 0.87", "force_constant_eV/Å²": 28.3, "own_wavenumber_cm⁻¹": 498, "quartiles_cm⁻¹": [330, 420, 550]}]}], "bonds_by_method_Å": {"mean from P#1 to C#2 and C#3": {"r²SCAN": 1.788, "HSE06": 1.783, "PBEsol": 1.797, "RPBE": 1.799}}, "host_crystal": {"primitive_cell_Å": ["3.0779 0.0000 0.0000", "-1.5390 2.6655 0.0000", "0.0000 0.0000 10.0772"], "supercell_matrices": {"96 sites": [[4, 2, 0], [-2, 2, 0], [1, 2, 1]]}}, "run_times": ["r²SCAN relaxation, force constants and local modes, in VASP, in the small cell (96 atoms): 4,949 s on 16 vCPUs (AMD EPYC).", "HSE06 relaxation and displacements, in VASP, in the small cell (96 atoms): 9,441 s on 32 vCPUs (AMD EPYC).", "PBEsol relaxation and displacements, in VASP, in the small cell (96 atoms): 1,433 s on 16 vCPUs (Intel Xeon).", "RPBE relaxation and displacements, in VASP, in the small cell (96 atoms): 655 s on 16 vCPUs (AMD EPYC).", "r²SCAN single point at another spin, in VASP, in the small cell (96 atoms): 304 s on 16 vCPUs (AMD EPYC)."]}